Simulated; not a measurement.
{"formula": "Ta2PdTe5", "space_group": "Cmcm", "property": "orbital make-up of the electronic states", "method": {"name": "r²SCAN+rVV10, with Löwdin's projections of the states", "program": "our DFT code", "known_error": "In our tests on 61 crystals, our DFT code and VASP agreed within 0.05 eV on a centre and 1 point on a share nine times in ten, but another choice of orbitals often changes a share by 10 to 60% of itself, and typically moves a centre by 0.1 eV, or by 0.3 for an early metal's d and 0.7 for a metal's p."}, "notes": ["Our DFT code projects the states on free atoms' orbitals, made orthogonal by Löwdin's method, and our own script averages over energy, so counts and shares are approximate.", "A shell's centre is the mean energy of the middle 80% of its filled states, over all its element's atoms, and its marks are the means around their 10% and 90% points. Its count includes its share of the bonds, so a formally empty shell has one too.", "Energies are from the Fermi level, and states are counted down to −12 eV, or −17 for Ta 5d, Te 5s and Te 5p. A shell may have gaps between its marks, so its centre is a mean and needn't be a level. Weight in a distant band can pull a mark far out, and the centre too.", "Densities of states are of both spins, and are converged to about 5%, except beside narrow peaks and in dips. Those at the Fermi level are averaged over about 0.1 eV, so beside a steep edge they take in its tail.", "The rest of the states lies in shells that aren't named, such as most elements' outer s, or in no orbital, as between the atoms. Most metals' empty p shells aren't projected on, so their neighbours' counts and shares take in part of that weight.", "These states are calculated without spin–orbit coupling, which would split Ta 5d and Te 5p."], "caution": "The crystal's structure or ground state is in some doubt; see the notes after the results.", "values": {"filled_shells": {"Pd 4d": {"electrons_per_atom": 9.2, "centre_eV": -3.78, "lower_mark_eV": -5.3, "upper_mark_eV": -1.7}, "Ta 5d": {"electrons_per_atom": 4.0, "centre_eV": -2.97, "lower_mark_eV": null, "upper_mark_eV": -0.9}, "Te 5s": {"electrons_per_atom": 1.8, "centre_eV": -11.58, "lower_mark_eV": -12.6, "upper_mark_eV": -7.3}, "Te 5p": {"electrons_per_atom": 4.2, "centre_eV": -3.22, "lower_mark_eV": -5.5, "upper_mark_eV": -1.1}}, "states_at_the_fermi_level_per_eV_per_atom": 0.13, "mean_states_per_eV_per_atom_in_ranges_from_the_fermi_level": {"−1.5 to 0 eV": 0.52, "−0.3 to 0 eV": 0.18, "0 to 0.3 eV": 0.44, "0 to 1.5 eV": 0.53}, "shares_at_the_fermi_level_percent": {"Ta 5d": 54, "Te 5p": 33, "Pd 4d": 6, "Te 5s": 2, "the rest": 5}, "states_at_the_fermi_level_per_eV_per_atom_of_its_element": {"Pd 4d": 0.063, "Ta 5d": 0.28, "Te 5s": 0.004, "Te 5p": 0.068}}, "structure": {"cell": {"a": 3.714, "b": 14.158, "c": 16.82}, "sites": [["Pd", "4c", 0, 0.1875, 0.25], ["Ta", "8f", 0, 0.2899, 0.6146], ["Te", "4c", 0, 0.8235, 0.25], ["Te", "8f", 0, 0.067, 0.1296], ["Te", "8f", 0, 0.3423, 0.0508]], "relaxed_in": "r²SCAN+rVV10", "starting_structure": "a guess, made by putting other elements into another crystal's structure, and relaxing or resizing it with learned potentials"}, "ground_state": {"method": "r²SCAN+rVV10", "program": "our DFT code", "energy_above_hull_meV_per_atom": 5, "magnetic_order": "none"}, "notes_on_the_results": {"notes": ["Part of Ta 5d lies far down, among the s bands, which pull its lower mark down to −7.5 eV, so that isn't given as a value.", "Within 1.5 eV of the Fermi level the density of states, per eV and atom and averaged over about 0.1 eV, is highest (0.91) at the lower end of that range. Within 1.5 eV of the Fermi level it is lowest (0.12) at −0.05 eV.", "The remaining notes are on the crystal's structure and ground state.", "The ground state's bands, in r²SCAN+rVV10, touch or overlap only slightly, and that functional can close a real gap.", "Spin–orbit coupling takes the ground state's density of states at the Fermi level from 0.13 to 0.16 per eV per atom."]}, "run_times": {"this_property": ["Our DFT code, r²SCAN+rVV10 single point with density of states (16 atoms, 300 k-points, 1,296-point k-mesh for the density of states): 1.8 min on 16 vCPUs (AMD EPYC)."]}}